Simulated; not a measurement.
{"material": "P6₃mc GaN(10-10) on I4₁/a CaMoO₄(101)", "family": "junctions of semiconductors and insulators", "design": {"substrate": "CaMoO4", "film": "GaN", "fit": 1}, "method": "One abrupt interface between two stoichiometric slabs in vacuum, at 0 K, with the film strained to the substrate. Indices are on the axes of each space group's standard setting. Each crystal was relaxed beforehand in r²SCAN+rVV10 in VASP. The learned potential PET-MAD ranked its faces and endings, and with D3 chose the arrangement, and but for magnetic metals and some other magnets set the film's thinning and inner displacements and each slab's far face, which DFT holds as they are. r²SCAN+rVV10 in our DFT code (PAW, 480 eV, dipole correction) relaxed up to 6 Å on each side of the interface, and the same atoms of each slab alone, for up to three pairs of endings. The values are those of the pair with the highest work of separation less the cost of its two cuts, which is the potential's less what the bare slabs gain in DFT. Band edges are those of the unstrained bulk crystals in HSE06, plus any spin–orbit shift from r²SCAN in VASP, lined up by the atoms' potentials in each slab's middle, and followed to the interface along any field there.", "check_against_measurements": {"summary": "The valence offsets were compared with published measurements on 103 pairs, whatever face was measured, and the conduction offsets on 40, many of them derived from measured gaps. They were 0.91 and 0.93 eV off (root mean square). Half of the valence offsets were within 0.38 eV, but 19 missed by over 1 eV, and the worst by 3.9 eV. Sorted afterwards, those with a face that is said to be made neutral by a partly filled plane, or with a warning of a field, did no better than predicting no change, and those with a gap of over 6 eV were about 1.2 eV off. The work and the dipole are unchecked. About a fifth of the library was added after this comparison: most of its magnets, ordered alloys and semimetals, every crystal of over 24 atoms, and those with Pr, Nd or a noble gas.", "properties": {"valence offset": {"bar": "missed, with a mean error in a change of 0.92 eV, against a bar of 0.35 and 1.76 for predicting no change", "least_change_taken_as_resolved": "0.95 eV"}, "conduction offset": {"bar": "missed, with a mean error in a change of 0.70 eV, against a bar of 0.35 and 1.42 for predicting no change", "least_change_taken_as_resolved": "0.95 eV"}}}, "known_limit": "Our DFT code often warns that a k-mesh, which is shifted off Γ, lacks the crystal's symmetry. For 107 bulk crystals with that warning, the HSE06 gaps were within 0.1 eV of VASP's. Its effect on the slabs is untested.", "warnings": ["Nothing tests how far the two crystals would react in time, or whether this interface could be grown. Other faces, endings or oxygen contents can give very different values."], "caution": "Some of these results are doubtful; see the notes after them.", "substrate": {"formula": "CaMoO4", "space_group": "I4_1/a", "lattice_lengths_A": [5.209, 5.209, 11.305], "face": "(101)", "cells_in_the_ending": 1, "outer_planes_before_relaxing": "CaO, O at 0.4 Å, O at 0.8 Å, Mo at 1.2 Å", "on_the_relaxed_bare_face": "each element's outermost atom lies at a depth of 0.0 Å for O, 0.4 Å for Ca and 1.2 Å for Mo", "hse06_gap_eV": 4.82, "r2scan_rvv10_gap_without_spin_orbit_coupling_eV": 3.75, "spin_orbit_coupling_included": true, "bare_ionisation_energy_eV": 6.98, "bare_electron_affinity_eV": 2.17}, "film": {"formula": "GaN", "space_group": "P6_3mc", "lattice_lengths_A": [3.182, 3.182, 5.183], "face": "(10-10)", "cells_in_the_ending": 1, "outer_planes_before_relaxing": "GaN, GaN at 0.9 Å, GaN at 2.8 Å", "on_the_relaxed_bare_face": "each element's outermost atom lies at a depth of 0.0 Å for N and 0.3 Å for Ga", "note": "The lattice lengths are the unstrained crystal's, and the bare levels the strained film's.", "hse06_gap_eV": 3.2, "r2scan_rvv10_gap_without_spin_orbit_coupling_eV": 2.32, "spin_orbit_coupling_included": true, "bare_ionisation_energy_eV": 6.58, "bare_electron_affinity_eV": 3.38}, "fit": "4 cells of GaN(10-10) on 2 of CaMoO₄(101), with [0001] along [010], in 64.8 Å² and 208 atoms; the film is strained by +0.5% and −2.2% in the plane and +0.7% along its normal", "values": {"valence_offset_eV": 2.02, "conduction_offset_eV": 0.4, "work_of_separation_J_per_m2": 1.0, "shortest_distance_across_A": 1.94, "interface_dipole_eV": 1.62, "alignment": "staggered (type II), with the lower conduction edge in CaMoO₄ and the higher valence edge in GaN"}, "standard_errors": {}, "definitions": {"valence_offset_eV": "The film's valence edge less the substrate's.", "conduction_offset_eV": "The film's conduction edge less the substrate's.", "work_of_separation_J_per_m2": "The energy to part the interface into two relaxed slabs, with the film still strained.", "shortest_distance_across_A": "The shortest distance between an atom of the substrate and one of the film.", "interface_dipole_eV": "How far joining raises the film's levels against the substrate's, from where a common vacuum level puts them."}, "search": ["the learned potential PET-MAD, with D3's dispersion, relaxed 32 placings, and has a work of separation of 1.02 J/m² for this one", "CaMoO₄ ends, before relaxing and in one cell of its face, in CaO, O at 0.4 Å, O at 0.8 Å, Mo at 1.2 Å", "GaN ends, before relaxing and in one cell of its face, in GaN, GaN at 0.9 Å, GaN at 2.8 Å"], "other_endings": [], "bonding": "shortest distance across 1.94 Å (Ga–O, the film's atom first); contacts within 1.17 times their covalent radii and 0.7 Å of both atoms' shortest: Ga–O 4.6 per nm² at 1.94–2.06 Å, N–Ca 6.2 per nm² at 2.47–2.75 Å, Ga–Ca 3.1 per nm² at 2.93–2.98 Å", "structure": {"cell_A": [[5.209, 0.0, 0.0], [0.0, 12.447, 0.0], [0.0, 0.0, 50.4]], "symbols": "Ca O O O Mo O O Mo O O O Ca Ca O O O Mo O O Mo O O O Ca Ca O O O Mo O O Mo O O O Ca Ca O O O Mo O O Mo O O O Ca Ca O O O Mo O O Mo O O O Ca Ca O O O Mo O O Mo O O O Ca Ca O O O Mo O O Mo O O O Ca Ca O O O Mo O O Mo O O O Ca Ga N Ga N Ga N Ga N Ga N Ga N Ga N Ga N Ga N Ga N Ga N Ga N Ga N Ga N Ga N Ga N Ga N Ga N Ga N Ga N Ga N Ga N Ga N Ga N Ga N Ga N Ga N Ga N Ga N Ga N Ga N Ga N Ga N Ga N Ga N Ga N Ga N Ga N Ga N Ga N Ga N Ga N Ga N Ga N Ga N Ga N Ga N Ga N Ga N Ga N Ga N Ga N Ga N Ga N Ga N Ga N", "substrate_atoms": 96, "positions_from_the_learned_potential_A": [[2.66, 1.23, 6.95], [1.53, 5.68, 6.52], [3.22, 3.43, 6.93], [0.7, 2.51, 7.44], [2.57, 4.87, 7.69], [3.96, 5.95, 8.03], [3.96, 1.04, 8.78], [0.01, 2.28, 9.03], [1.73, 4.48, 9.23], [4.39, 3.67, 9.76], [1.32, 1.72, 10.1], [5.2, 5.88, 10.19], [2.6, 3.36, 11.35], [3.95, 1.32, 11.44], [3.4, 5.59, 11.81], [0.8, 4.78, 12.18], [0.0, 0.77, 12.55], [1.26, 1.99, 12.87], [3.95, 3.22, 13.41], [0.0, 4.43, 13.73], [4.41, 0.42, 14.1], [4.41, 5.84, 14.48], [1.26, 3.89, 14.87], [2.6, 1.86, 14.92], [2.6, 5.52, 16.1], [3.95, 3.5, 16.15], [0.8, 1.55, 16.54], [3.4, 0.74, 16.91], [0.0, 2.95, 17.28], [1.26, 4.17, 17.6], [3.95, 5.4, 18.15], [2.6, 0.39, 18.47], [4.41, 2.6, 18.83], [1.81, 1.79, 19.21], [1.26, 6.07, 19.59], [2.61, 4.04, 19.65], [0.11, 1.44, 20.79], [3.83, 5.65, 21.04], [0.86, 3.67, 21.23], [3.66, 2.89, 21.72], [5.15, 4.97, 22.04], [4.08, 0.13, 22.33], [1.64, 1.2, 22.83], [2.95, 2.34, 23.25], [4.58, 4.76, 23.71], [2.1, 3.71, 23.82], [4.2, 1.74, 24.49], [0.63, 12.35, 24.41], [0.05, 7.45, 6.95], [4.13, 11.9, 6.52], [0.62, 9.66, 6.93], [3.31, 8.74, 7.44], [5.17, 11.09, 7.69], [1.35, 12.17, 8.03], [1.36, 7.26, 8.78], [2.62, 8.5, 9.03], [4.34, 10.71, 9.23], [1.78, 9.89, 9.76], [3.92, 7.94, 10.1], [2.6, 12.1, 10.19], [5.2, 9.58, 11.35], [1.35, 7.55, 11.44], [0.8, 11.81, 11.81], [3.4, 11.0, 12.18], [2.6, 7.0, 12.55], [3.87, 8.21, 12.87], [1.34, 9.44, 13.41], [2.6, 10.65, 13.73], [1.81, 6.65, 14.1], [1.81, 12.06, 14.48], [3.87, 10.11, 14.87], [0.0, 8.09, 14.92], [0.0, 11.74, 16.1], [1.34, 9.72, 16.15], [3.4, 7.77, 16.54], [0.8, 6.96, 16.91], [2.6, 9.18, 17.28], [3.87, 10.39, 17.6], [1.34, 11.62, 18.15], [0.0, 6.61, 18.47], [1.81, 8.83, 18.83], [4.41, 8.02, 19.21], [3.86, 12.29, 19.62], [5.2, 10.27, 19.6], [2.5, 7.68, 20.85], [1.37, 11.87, 20.77], [3.46, 9.96, 21.2], [0.51, 8.86, 22.12], [2.74, 11.46, 21.86], [1.14, 6.24, 22.28], [3.15, 7.98, 23.1], [4.67, 8.78, 23.5], [2.0, 10.93, 23.32], [4.52, 10.34, 24.46], [5.2, 7.61, 24.75], [2.02, 6.09, 24.37], [1.29, 12.31, 43.59], [4.72, 12.31, 43.88], [4.08, 10.76, 43.03], [2.14, 10.76, 42.95], [1.45, 10.76, 41.06], [4.72, 10.76, 41.12], [4.08, 9.2, 40.19], [2.13, 9.2, 40.17], [1.47, 12.31, 38.34], [4.72, 12.31, 38.35], [4.07, 10.76, 37.4], [2.12, 10.76, 37.39], [1.47, 10.76, 35.56], [4.72, 10.76, 35.57], [4.07, 9.2, 34.63], [2.12, 9.2, 34.62], [1.47, 12.31, 32.79], [4.72, 12.31, 32.8], [4.07, 10.76, 31.85], [2.12, 10.76, 31.84], [1.47, 10.74, 30.0], [4.72, 10.77, 30.01], [4.06, 9.21, 29.09], [2.12, 9.2, 29.06], [1.44, 12.3, 27.27], [4.67, 12.31, 27.11], [3.89, 10.69, 26.35], [2.04, 10.79, 26.3], [1.29, 2.98, 43.59], [4.72, 2.98, 43.88], [4.08, 1.42, 43.03], [2.14, 1.42, 42.95], [1.45, 1.42, 41.06], [4.72, 1.42, 41.12], [4.08, 12.31, 40.19], [2.13, 12.31, 40.17], [1.47, 2.98, 38.34], [4.72, 2.98, 38.35], [4.07, 1.42, 37.4], [2.12, 1.42, 37.39], [1.47, 1.42, 35.56], [4.72, 1.42, 35.57], [4.07, 12.31, 34.63], [2.12, 12.31, 34.62], [1.47, 2.98, 32.79], [4.72, 2.98, 32.8], [4.07, 1.42, 31.85], [2.12, 1.42, 31.84], [1.46, 1.43, 30.01], [4.71, 1.4, 30.01], [4.05, 12.3, 29.04], [2.1, 12.32, 29.1], [1.43, 2.97, 27.13], [4.69, 2.95, 27.25], [3.84, 1.46, 26.36], [1.97, 1.38, 26.26], [1.29, 6.09, 43.59], [4.72, 6.09, 43.88], [4.08, 4.53, 43.03], [2.14, 4.53, 42.95], [1.45, 4.53, 41.06], [4.72, 4.53, 41.12], [4.08, 2.98, 40.19], [2.13, 2.98, 40.17], [1.47, 6.09, 38.34], [4.72, 6.09, 38.35], [4.07, 4.53, 37.4], [2.12, 4.54, 37.39], [1.47, 4.53, 35.56], [4.72, 4.53, 35.57], [4.07, 2.98, 34.63], [2.12, 2.98, 34.62], [1.47, 6.09, 32.79], [4.72, 6.09, 32.8], [4.07, 4.53, 31.85], [2.12, 4.54, 31.84], [1.47, 4.51, 30.02], [4.73, 4.51, 30.03], [4.04, 2.96, 29.11], [2.09, 2.97, 29.04], [1.54, 6.12, 27.34], [4.81, 6.07, 27.31], [3.95, 4.53, 26.63], [2.14, 4.6, 26.38], [1.29, 9.2, 43.59], [4.72, 9.2, 43.88], [4.08, 7.64, 43.03], [2.14, 7.64, 42.95], [1.45, 7.64, 41.06], [4.72, 7.64, 41.12], [4.08, 6.09, 40.19], [2.13, 6.09, 40.17], [1.47, 9.2, 38.34], [4.72, 9.2, 38.35], [4.07, 7.64, 37.4], [2.12, 7.65, 37.39], [1.47, 7.65, 35.56], [4.72, 7.64, 35.57], [4.07, 6.09, 34.63], [2.12, 6.09, 34.62], [1.47, 9.2, 32.79], [4.72, 9.2, 32.8], [4.07, 7.64, 31.85], [2.12, 7.65, 31.84], [1.48, 7.68, 30.02], [4.74, 7.66, 30.04], [4.08, 6.1, 29.16], [2.15, 6.09, 29.16], [1.5, 9.19, 27.13], [4.76, 9.22, 27.27], [4.11, 7.63, 26.49], [2.25, 7.59, 26.35]], "relaxed_positions_A": [[2.66, 1.23, 6.95], [1.53, 5.68, 6.52], [3.22, 3.43, 6.93], [0.7, 2.51, 7.44], [2.57, 4.87, 7.69], [3.96, 5.95, 8.03], [3.96, 1.04, 8.78], [0.01, 2.28, 9.03], [1.73, 4.48, 9.23], [4.39, 3.67, 9.76], [1.32, 1.72, 10.1], [5.2, 5.88, 10.19], [2.6, 3.36, 11.35], [3.95, 1.32, 11.44], [3.4, 5.59, 11.81], [0.8, 4.78, 12.18], [0.0, 0.77, 12.55], [1.26, 1.99, 12.87], [3.95, 3.22, 13.41], [0.0, 4.43, 13.73], [4.41, 0.42, 14.1], [4.41, 5.84, 14.48], [1.26, 3.89, 14.87], [2.6, 1.86, 14.92], [2.6, 5.52, 16.1], [3.95, 3.5, 16.15], [0.8, 1.55, 16.54], [3.4, 0.74, 16.91], [0.0, 2.95, 17.28], [1.26, 4.17, 17.6], [3.95, 5.4, 18.15], [2.6, 0.39, 18.47], [4.41, 2.6, 18.83], [1.81, 1.79, 19.21], [1.25, 6.06, 19.58], [2.62, 4.04, 19.67], [0.11, 1.45, 20.81], [3.84, 5.65, 21.05], [0.87, 3.67, 21.22], [3.66, 2.89, 21.72], [5.16, 4.97, 22.05], [4.06, 0.13, 22.31], [1.64, 1.2, 22.83], [2.95, 2.34, 23.25], [4.64, 4.75, 23.73], [2.13, 3.72, 23.82], [4.21, 1.73, 24.47], [0.67, 12.35, 24.45], [0.05, 7.45, 6.95], [4.13, 11.9, 6.52], [0.62, 9.66, 6.93], [3.31, 8.74, 7.44], [5.17, 11.09, 7.69], [1.35, 12.17, 8.03], [1.36, 7.26, 8.78], [2.62, 8.5, 9.03], [4.34, 10.71, 9.23], [1.78, 9.89, 9.76], [3.92, 7.94, 10.1], [2.6, 12.1, 10.19], [5.2, 9.58, 11.35], [1.35, 7.55, 11.44], [0.8, 11.81, 11.81], [3.4, 11.0, 12.18], [2.6, 7.0, 12.55], [3.87, 8.21, 12.87], [1.34, 9.44, 13.41], [2.6, 10.65, 13.73], [1.81, 6.65, 14.1], [1.81, 12.06, 14.48], [3.87, 10.11, 14.87], [0.0, 8.09, 14.92], [0.0, 11.74, 16.1], [1.34, 9.72, 16.15], [3.4, 7.77, 16.54], [0.8, 6.96, 16.91], [2.6, 9.18, 17.28], [3.87, 10.39, 17.6], [1.34, 11.62, 18.15], [0.0, 6.61, 18.47], [1.81, 8.83, 18.83], [4.41, 8.02, 19.21], [3.86, 12.29, 19.61], [5.2, 10.27, 19.62], [2.51, 7.68, 20.87], [1.36, 11.89, 20.76], [3.43, 9.97, 21.18], [0.48, 8.86, 22.08], [2.72, 11.47, 21.86], [1.15, 6.24, 22.26], [3.12, 8.02, 23.1], [4.66, 8.79, 23.48], [1.98, 10.92, 23.31], [4.52, 10.35, 24.44], [5.19, 7.61, 24.73], [1.95, 6.12, 24.38], [1.3, 12.33, 43.58], [4.72, 12.33, 43.87], [4.09, 10.77, 43.02], [2.15, 10.78, 42.94], [1.45, 10.78, 41.05], [4.72, 10.77, 41.11], [4.09, 9.22, 40.18], [2.13, 9.22, 40.16], [1.47, 12.33, 38.33], [4.73, 12.33, 38.34], [4.08, 10.77, 37.39], [2.12, 10.78, 37.38], [1.47, 10.78, 35.55], [4.73, 10.78, 35.56], [4.08, 9.22, 34.62], [2.12, 9.22, 34.61], [1.47, 12.33, 32.78], [4.73, 12.33, 32.79], [4.08, 10.77, 31.84], [2.12, 10.78, 31.83], [1.48, 10.76, 29.99], [4.73, 10.79, 30.0], [4.07, 9.23, 29.08], [2.12, 9.22, 29.04], [1.45, 12.33, 27.27], [4.68, 12.33, 27.1], [3.89, 10.71, 26.34], [2.04, 10.82, 26.28], [1.3, 3.0, 43.58], [4.72, 2.99, 43.87], [4.09, 1.44, 43.02], [2.15, 1.44, 42.94], [1.45, 1.44, 41.05], [4.72, 1.44, 41.11], [4.09, 12.33, 40.18], [2.13, 12.33, 40.16], [1.47, 3.0, 38.33], [4.73, 3.0, 38.34], [4.08, 1.44, 37.39], [2.12, 1.44, 37.38], [1.47, 1.44, 35.55], [4.73, 1.44, 35.56], [4.08, 12.33, 34.62], [2.12, 12.33, 34.61], [1.47, 3.0, 32.78], [4.73, 3.0, 32.79], [4.08, 1.44, 31.84], [2.12, 1.44, 31.83], [1.47, 1.45, 30.0], [4.72, 1.42, 29.99], [4.06, 12.32, 29.03], [2.11, 12.34, 29.09], [1.44, 2.99, 27.11], [4.7, 2.97, 27.23], [3.85, 1.48, 26.36], [1.97, 1.4, 26.24], [1.3, 6.11, 43.58], [4.72, 6.11, 43.87], [4.09, 4.55, 43.02], [2.15, 4.55, 42.94], [1.45, 4.55, 41.05], [4.72, 4.55, 41.11], [4.09, 3.0, 40.18], [2.13, 3.0, 40.16], [1.47, 6.11, 38.33], [4.73, 6.11, 38.34], [4.08, 4.55, 37.39], [2.12, 4.55, 37.38], [1.47, 4.55, 35.55], [4.73, 4.55, 35.56], [4.08, 3.0, 34.62], [2.12, 3.0, 34.61], [1.47, 6.11, 32.78], [4.73, 6.11, 32.79], [4.08, 4.55, 31.84], [2.12, 4.55, 31.83], [1.48, 4.53, 30.01], [4.74, 4.53, 30.02], [4.05, 2.98, 29.09], [2.1, 2.99, 29.03], [1.55, 6.14, 27.33], [4.81, 6.09, 27.3], [3.97, 4.56, 26.57], [2.14, 4.62, 26.36], [1.3, 9.22, 43.58], [4.72, 9.22, 43.87], [4.09, 7.66, 43.02], [2.15, 7.66, 42.94], [1.45, 7.66, 41.05], [4.72, 7.66, 41.11], [4.09, 6.11, 40.18], [2.13, 6.11, 40.16], [1.47, 9.22, 38.33], [4.73, 9.22, 38.34], [4.08, 7.66, 37.39], [2.12, 7.67, 37.38], [1.47, 7.67, 35.55], [4.73, 7.66, 35.56], [4.08, 6.11, 34.62], [2.12, 6.11, 34.61], [1.47, 9.22, 32.78], [4.73, 9.22, 32.79], [4.08, 7.66, 31.84], [2.12, 7.67, 31.83], [1.49, 7.7, 30.01], [4.75, 7.68, 30.02], [4.09, 6.11, 29.15], [2.15, 6.11, 29.16], [1.5, 9.22, 27.11], [4.76, 9.24, 27.25], [4.1, 7.65, 26.48], [2.24, 7.61, 26.33]], "largest_force_eV_per_A": 0.073}, "notes_on_the_results": {"warnings": ["The joined cell has rearranged, moving an atom of O in CaMoO₄ by 1.5 Å, and another search could end elsewhere."]}, "run_times": ["structure search with the learned potential PET-MAD and D3 (208 atoms): 503 s on 16 vCPUs (AMD EPYC).", "r²SCAN+rVV10 potentials and edges of a bulk crystal in our DFT code, 2 runs (4 to 12 atoms): 6 s each on 16 vCPUs (AMD EPYC, Intel Xeon).", "HSE06 band edges of a bulk crystal in our DFT code, 2 runs (4 to 12 atoms): 9 to 10 s each on 16 vCPUs (AMD EPYC, Intel Xeon).", "r²SCAN+rVV10 relaxation of a slab in our DFT code, 3 runs (96 to 208 atoms): 79 to 867 s each on 16 vCPUs (AMD EPYC).", "r²SCAN+rVV10 single point of a slab in our DFT code, 3 runs (96 to 208 atoms): 47 to 354 s each on 16 vCPUs (AMD EPYC, Intel Xeon)."]}